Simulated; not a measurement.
{"reaction": "HfI4 + Zn(C2H5)2 → Hf(C2H5)I3 + Zn(C2H5)I", "what": "Exchange of ligands in the gas: I on Hf changes places with C2H5 on the Zn of Zn(C2H5)2.", "about": "One reaction of two uncharged molecules in the gas. The first is a precursor for atomic layer or chemical vapour deposition, a fragment of one or the product of its earlier exchanges, and the other a co-reactant, etchant, by-product or radical that it may meet. Such reactions run where doses overlap, and are only analogues of those on a surface. The reaction was listed by rule, so the same pair may react faster in another way, and its molecules may never have been made. Each is taken as a monomer, though some, such as BH3 and many of Al's, dimerise. Formulas show which atoms are joined, and no multiple bonds.", "method": {"program": "PySCF 2.15.1, in Gaussian basis sets with density fitting. Elements beyond Kr have scalar-relativistic core potentials, and lighter ones no relativity.", "search": "The learned potential OrbMol-v2 searched each molecule's shapes, conformers and spins. It sought the path from random guesses with the bonds half made, and by drawing the free molecules together, and followed each saddle down on both sides. Isomers of one complex are taken to interconvert freely.", "structures": "The lowest few forms of each molecule and the lowest path's saddles were relaxed in ωB97X-D3(BJ), in def2-TZVP with def2-SVP on C and H. So were that path's intermediates, and the reactants' complex and the deepest one where the potential binds them by over 34 kJ/mol, in one whole spin. That functional also gave the harmonic vibrations (by finite differences), the dipoles, the Mayer bond orders and the Hirshfeld charges, whose free atoms are spherical, spin-restricted Hartree–Fock ones.", "energies": "Single points on those structures in def2-TZVPD, with no counterpoise correction. ωB97M-V is the main method, and each molecule has the spin that is lowest in it. Open shells are unrestricted, and so is a singlet saddle, pair's complex or molecule with a partly filled d shell, where ωB97X-D3(BJ) finds that lower. Those states were tested for stability only in that functional, from which the others start. The d⁰ molecules of Cr, Ru and Os were tested too, unless a doubt says otherwise, but are taken as open shells only where all four functionals prefer that by 8 kJ/mol or more, since exact exchange favours it. Other singlet molecules are restricted and untested. r²SCAN has no exact exchange, and usually puts barriers too low. Spin–orbit coupling is left out, but for the levels of free O, OH and halogen atoms, which are from separate first-order PBE0 runs in our DFT code.", "CCSD(T)": "On restricted Hartree–Fock orbitals with a frozen core, in def2-TZVPP, plus MP2's change on going to def2-QZVPP. It isn't extrapolated to a complete basis. Transition metals' outer s and p shells, and the d shells of Ga to Br and In to I, are correlated in these valence bases with no counterpoise correction, which overbinds their saddles and complexes (by up to 26 kJ/mol, or 39%, in a few tests in MP2).", "thermal_terms": "Ideal gases at 1 bar, of rigid rotors with unscaled harmonic vibrations, each in one conformer. The entropy of modes under about 100 cm⁻¹ is damped by Grimme's formula. All the methods share these terms."}, "known_errors": ["Against measurements on small molecules, ωB97M-V missed three of our five marks. Its reaction enthalpies are off by 7 kJ/mol on average (8%) in 27 cases with no transition metal, which passed, and by 20 (24%) in 14 with one, which missed. Its 16 rates of abstraction are off threefold on average, which passed. Its 12 other rates are off twentyfold, and their changes between like cases by 106%, which missed. The worst are its only two of transition metals: Ti(NMe2)4 with NH3 is ten million times too slow, for no known reason, and Fe(CO)4 with H2, which changes spin, 20,000 times too fast. Its 20 activation energies are off by 7 kJ/mol (42%), which missed. In that order CCSD(T), which lacks that Ti case, is off by 6%, 16%, elevenfold, eightfold and 21%. Four more cases have no calculated rate. Nearly all the rates are of silanes and germanes, and none is of Mo, W, Ru, Rh or Ir, nor of an exchange between centres, a silylation, an addition to an oxo or a transfer of O.", "In 47 random cases with a rate, most of them small, a separate search from other random starts gave one over ten times higher in 1 (2%), by 300,000 times, and over ten times lower in 2.", "DFT refines only the potential's lowest saddle for a stage, unless that fails. "], "molecules": {"HfI4": {"spin": "singlet", "reacting_bonds": ["Hf–I 2.64 Å, order 1.26"], "charges_e": ["Hf +0.39"], "dipole_D": 0.0, "symmetry_number": 12}, "Zn(C2H5)2": {"spin": "singlet", "reacting_bonds": ["Zn–C 1.96 Å, order 0.97"], "charges_e": ["Zn +0.48"], "dipole_D": 0.13, "symmetry_number": 2}, "Hf(C2H5)I3": {"spin": "singlet", "reacting_bonds": ["Hf–C 2.15 Å, order 1.07"], "charges_e": ["Hf +0.46"], "dipole_D": 2.38, "symmetry_number": 1}, "Zn(C2H5)I": {"spin": "singlet", "reacting_bonds": ["Zn–I 2.42 Å, order 1.10"], "charges_e": ["Zn +0.45"], "dipole_D": 2.2, "symmetry_number": 1}}, "reaction_enthalpy_at_298_K_kJ_mol": {"ωB97M-V": -14.7, "PW6B95-D3(BJ)": -9.3, "PBE0-D3(BJ)": -10.0, "r²SCAN-D4": -7.7, "CCSD(T)": -2.3, "range": "12.4 kJ/mol, 141% of their mean size", "signs": "agree"}, "of_which_zero_point_kJ_mol": -1.6, "reaction_entropy_at_298_K_J_mol_K": 18.3, "ωB97M-V_reaction_free_energy_at_1_bar_kJ_mol": {"100 °C": -21.8, "200 °C": -24.2, "300 °C": -26.6, "400 °C": -29.2}, "paths": [{"whole_spin": "singlet", "tries": 176, "path": "The lowest found, which DFT didn't confirm whole, so it has no rate. A lower one may exist.", "stages": [{"no_saddle_in_DFT": "The potential has one between the reactants' complex and the products' complex. DFT converged no saddle from it.", "electronic_energy_of_the_potentials_saddle_over_the_free_reactants_kJ_mol": {"ωB97M-V": -41.2, "PW6B95-D3(BJ)": -51.2, "PBE0-D3(BJ)": -42.3, "r²SCAN-D4": -34.3, "range": "16.9 kJ/mol, 40% of their mean size", "signs": "agree"}}], "lowest_complexes_found": [{"what": "the products' complex", "enthalpy_over_the_free_reactants_at_298_K_kJ_mol": {"ωB97M-V": -65.8, "PW6B95-D3(BJ)": -67.2, "PBE0-D3(BJ)": -66.0, "r²SCAN-D4": -52.4, "range": "14.8 kJ/mol, 24% of their mean size", "signs": "agree"}, "entropy_at_298_K_J_mol_K": -151.4, "parting": ["Hf–I 2.90 Å, order 0.65", "Zn–C 4.64 Å, order 0.00"], "forming": ["Hf–C 2.17 Å, order 1.10", "Zn–I 2.58 Å, order 0.63"], "other_bonds_between_the_two": ["I–Zn 2.63 Å, order 0.56"], "charge_on_the_first_reactants_atoms_e": -0.04}]}], "run_times": ["search over shapes, conformers and spins, with the learned potential OrbMol-v2, 4 runs (5 to 15 atoms): 14 to 30 s each on 4 vCPUs (AMD EPYC, Intel Xeon).", "ωB97X-D3(BJ) relaxations and vibrations, and single points in four functionals, in PySCF, 3 runs (5 to 15 atoms): 303 to 854 s each on 8 vCPUs (AMD EPYC, Intel Xeon).", "ωB97X-D3(BJ) relaxations and vibrations, and single points in four functionals, in PySCF (9 atoms): 239 s on 4 vCPUs (AMD EPYC).", "search for a reaction's path, with the learned potential OrbMol-v2, 2 runs (20 atoms): 773 to 892 s each on 16 vCPUs (AMD EPYC).", "ωB97X-D3(BJ) saddle search and vibrations, and single points in four functionals, in PySCF (20 atoms): 18,624 s on 16 vCPUs (AMD EPYC).", "ωB97X-D3(BJ) relaxation of a complex, its vibrations, and single points in four functionals, in PySCF (20 atoms): 3,376 s on 16 vCPUs (AMD EPYC).", "CCSD(T) in a triple-zeta basis, and MP2 in that and a quadruple-zeta one, in PySCF, 3 runs (5 to 15 atoms): 576 to 1,568 s each on 16 vCPUs (AMD EPYC).", "CCSD(T) in a triple-zeta basis, and MP2 in that and a quadruple-zeta one, in PySCF (11 atoms): 3,330 s on 32 vCPUs (AMD EPYC)."]}